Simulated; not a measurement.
{"material": "amorphous Sr₅₀Si₄₂Mg₈ oxide", "family": "silicate, aluminate and oxynitride glasses", "design": {"Al": 0, "Mg": 8, "Sr": 50, "La": 0, "Y": 0, "Sc": 0, "Ta": 0, "Ti": 0, "nitrogen": 0}, "nominal_atomic_percent": {"Sr": 20.66, "Si": 17.36, "Mg": 3.31, "O": 58.68}, "method": "One small cell of this glass, which a learned potential quenched from the melt. r²SCAN in the DFT code relaxed the atoms without spin, in a cell whose volume the potential had set, and HSE06 was run on the result. A gap lies between a cell's highest filled and lowest empty levels at Γ, so tail and defect states count. The formation energy is from the elements' crystals and O₂ and N₂ molecules, with no correction. The quench is many orders of magnitude faster than any real melt's, and the glass has no hydrogen or pores, so a deposited film may be denser or lighter. This composition may crystallise or unmix when it is really melted.", "check_against_measurements": "None of these values has been checked against measurements.", "atoms_in_the_cell": {"Mg": 3, "O": 48, "Si": 14, "Sr": 17}, "shows_crystalline_order": false, "formation_energy_ev_per_atom": -3.162, "r2scan_gap_ev": 4.301, "hse06_gap_ev": 5.334, "relaxation": {"converged": true, "steps": 7, "energy_change_ev": -0.081, "largest_force_left_ev_per_angstrom": 0.034}, "structure_from_the_learned_potential": {"cubic_cell_side_angstrom": 10.739, "positions_angstrom": {"Mg": [[1.613, 8.08, 7.039], [7.553, 8.372, 10.072], [3.817, 5.555, 7.075]], "O": [[8.634, 3.672, 0.571], [6.43, 5.336, 1.616], [7.054, 9.827, 4.253], [5.662, 8.633, 10.694], [8.718, 4.239, 7.018], [4.149, 3.526, 7.439], [1.709, 1.261, 7.684], [3.307, 3.075, 0.991], [6.766, 7.621, 2.821], [5.263, 9.774, 2.386], [1.738, 9.384, 8.475], [5.757, 6.012, 6.574], [1.065, 8.575, 5.213], [8.166, 1.439, 2.022], [5.934, 8.618, 6.977], [3.016, 5.108, 5.276], [0.833, 6.482, 10.473], [4.853, 8.246, 4.529], [6.632, 2.622, 7.333], [1.57, 0.396, 4.166], [7.226, 3.593, 4.854], [2.833, 5.576, 8.915], [0.841, 5.414, 3.764], [5.048, 1.938, 9.337], [10.19, 0.028, 8.344], [5.972, 4.339, 9.368], [4.23, 10.326, 6.224], [3.472, 7.684, 6.643], [1.253, 0.647, 10.175], [3.729, 10.421, 0.327], [3.688, 5.293, 2.428], [4.929, 2.968, 3.047], [0.49, 4.26, 9.186], [3.501, 8.001, 1.356], [9.877, 10.229, 4.375], [7.686, 10.149, 8.93], [10.644, 2.338, 1.649], [9.452, 9.508, 10.688], [8.094, 7.413, 6.219], [2.358, 3.222, 3.494], [8.269, 7.06, 0.66], [7.162, 7.067, 8.683], [8.658, 1.758, 5.987], [8.756, 5.962, 3.002], [0.619, 6.527, 7.712], [0.772, 9.121, 2.613], [0.836, 3.427, 5.56], [9.05, 1.417, 10.221]], "Si": [[3.59, 3.696, 2.455], [7.587, 6.392, 1.973], [5.459, 3.17, 8.342], [4.529, 8.761, 6.111], [4.53, 9.206, 0.989], [6.008, 8.873, 3.531], [0.69, 9.752, 4.15], [1.129, 0.111, 8.668], [6.772, 7.15, 7.115], [7.783, 3.127, 6.279], [1.187, 5.756, 9.047], [9.081, 10.641, 9.6], [1.758, 4.359, 4.593], [9.179, 2.189, 0.957]], "Sr": [[8.947, 9.268, 2.332], [6.169, 2.983, 0.722], [2.076, 1.017, 1.694], [9.743, 5.917, 5.439], [3.033, 1.657, 5.75], [1.328, 8.761, 0.166], [4.542, 6.12, 0.079], [8.372, 5.135, 9.353], [6.595, 1.449, 3.884], [5.058, 10.356, 8.84], [2.639, 2.915, 9.428], [2.562, 7.244, 3.553], [10.541, 5.056, 1.504], [10.233, 1.905, 4.063], [8.424, 9.873, 6.355], [10.427, 2.619, 7.642], [5.671, 5.275, 4.173]]}}, "structure_relaxed_by_dft": {"cubic_cell_side_angstrom": 10.739, "positions_angstrom": {"Mg": [[1.596, 8.081, 7.032], [7.566, 8.383, 10.073], [3.804, 5.569, 7.095]], "O": [[8.649, 3.686, 0.566], [6.428, 5.315, 1.663], [7.054, 9.848, 4.246], [5.68, 8.658, 10.708], [8.702, 4.199, 7.036], [4.127, 3.552, 7.478], [1.722, 1.235, 7.714], [3.338, 3.116, 0.985], [6.775, 7.624, 2.838], [5.259, 9.765, 2.403], [1.723, 9.347, 8.499], [5.751, 5.998, 6.626], [1.084, 8.602, 5.202], [8.137, 1.43, 1.958], [5.906, 8.621, 7.007], [3.054, 5.083, 5.271], [0.742, 6.472, 10.436], [4.862, 8.251, 4.546], [6.572, 2.61, 7.26], [1.575, 0.404, 4.143], [7.272, 3.594, 4.826], [2.823, 5.615, 8.945], [0.852, 5.42, 3.799], [5.063, 1.955, 9.333], [10.195, 0.003, 8.336], [6.024, 4.333, 9.343], [4.179, 10.313, 6.242], [3.447, 7.66, 6.624], [1.234, 0.595, 10.205], [3.759, 10.452, 0.342], [3.7, 5.312, 2.449], [4.914, 2.966, 3.077], [0.518, 4.237, 9.149], [3.508, 8.011, 1.346], [9.883, 10.241, 4.364], [7.679, 10.186, 8.903], [10.622, 2.319, 1.655], [9.394, 9.517, 10.684], [8.042, 7.417, 6.161], [2.339, 3.23, 3.469], [8.243, 7.058, 0.674], [7.214, 7.094, 8.664], [8.642, 1.731, 5.975], [8.77, 5.949, 3.007], [0.612, 6.502, 7.675], [0.772, 9.125, 2.608], [0.873, 3.415, 5.58], [9.084, 1.431, 10.192]], "Si": [[3.596, 3.712, 2.462], [7.594, 6.372, 1.988], [5.461, 3.181, 8.33], [4.514, 8.752, 6.127], [4.537, 9.218, 0.993], [6.013, 8.869, 3.546], [0.692, 9.761, 4.137], [1.135, 0.083, 8.689], [6.761, 7.157, 7.114], [7.777, 3.105, 6.269], [1.169, 5.747, 9.025], [9.074, 10.65, 9.584], [1.775, 4.359, 4.605], [9.173, 2.199, 0.933]], "Sr": [[8.928, 9.287, 2.332], [6.163, 2.986, 0.687], [2.088, 1.017, 1.683], [9.717, 5.911, 5.449], [3.019, 1.646, 5.764], [1.314, 8.727, 0.176], [4.585, 6.138, 0.09], [8.424, 5.171, 9.342], [6.619, 1.462, 3.839], [5.092, 10.377, 8.847], [2.645, 2.908, 9.429], [2.584, 7.25, 3.58], [10.583, 5.03, 1.512], [10.256, 1.919, 4.071], [8.397, 9.886, 6.351], [10.413, 2.597, 7.654], [5.659, 5.259, 4.227]]}}, "run_times": ["a learned potential's quench at 7 K/ps in LAMMPS, 4 melts to a run, 4 runs (399 to 402 atoms): 3,245 to 3,297 s each on 4 vCPUs (AMD EPYC).", "a learned potential's quench of 6 small cells in LAMMPS (82 atoms): 235 s on 4 vCPUs (AMD EPYC).", "r²SCAN relaxation, 6 runs (80 to 82 atoms): 35 to 110 s each on 16 vCPUs (AMD EPYC).", "r²SCAN single point, 6 runs (80 to 82 atoms): 7 to 12 s each on 16 vCPUs (AMD EPYC).", "HSE06 single point, 6 runs (80 to 82 atoms): 15 to 48 s each on 16 vCPUs (AMD EPYC, Intel Xeon)."]}